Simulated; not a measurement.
{"material": "amorphous Si₉₄Sc₆ oxide", "family": "silicate, aluminate and oxynitride glasses", "design": {"Al": 0, "Mg": 0, "Sr": 0, "La": 0, "Y": 0, "Sc": 6, "Ta": 0, "Ti": 0, "nitrogen": 0}, "nominal_atomic_percent": {"Si": 31.65, "Sc": 2.02, "O": 66.33}, "method": "One small cell of this glass, which a learned potential quenched from the melt. r²SCAN in the DFT code relaxed the atoms without spin, in a cell whose volume the potential had set, and HSE06 was run on the result. A gap lies between a cell's highest filled and lowest empty levels at Γ, so tail and defect states count. The formation energy is from the elements' crystals and O₂ and N₂ molecules, with no correction. The quench is many orders of magnitude faster than any real melt's, and the glass has no hydrogen or pores, so a deposited film may be denser or lighter. This composition may crystallise or unmix when it is really melted.", "check_against_measurements": "None of these values has been checked against measurements.", "atoms_in_the_cell": {"O": 53, "Sc": 2, "Si": 25}, "shows_crystalline_order": false, "formation_energy_ev_per_atom": -2.963, "r2scan_gap_ev": 5.223, "hse06_gap_ev": 6.667, "relaxation": {"converged": true, "steps": 9, "energy_change_ev": -0.09, "largest_force_left_ev_per_angstrom": 0.055}, "structure_from_the_learned_potential": {"cubic_cell_side_angstrom": 10.667, "positions_angstrom": {"O": [[9.083, 6.324, 6.192], [2.484, 3.198, 3.733], [6.143, 8.664, 0.865], [0.846, 8.726, 10.53], [3.453, 8.365, 0.54], [7.646, 3.323, 3.52], [0.905, 6.235, 5.38], [8.907, 9.618, 5.88], [3.176, 1.862, 9.509], [8.844, 8.575, 0.445], [4.535, 9.387, 2.729], [2.979, 4.593, 9.561], [5.017, 3.311, 0.007], [0.837, 9.216, 5.612], [5.326, 5.004, 4.786], [7.747, 0.618, 7.594], [6.809, 5.935, 7.356], [4.491, 6.662, 2.786], [5.224, 0.521, 8.524], [7.317, 10.286, 9.933], [9.896, 6.957, 9.375], [7.096, 5.846, 3.0], [7.931, 3.905, 6.037], [0.772, 4.385, 2.123], [8.994, 4.714, 8.23], [2.884, 9.892, 9.185], [10.138, 10.397, 3.652], [4.535, 0.075, 0.384], [7.087, 2.23, 9.554], [5.741, 7.668, 4.538], [8.263, 1.387, 5.169], [9.838, 7.815, 4.169], [7.074, 7.663, 9.337], [0.917, 1.529, 5.002], [6.777, 5.013, 9.813], [2.715, 3.067, 1.097], [4.781, 6.467, 8.863], [5.396, 3.58, 8.073], [2.388, 7.22, 9.069], [1.278, 3.811, 6.047], [9.512, 5.208, 3.915], [2.084, 10.38, 3.619], [0.803, 1.718, 2.356], [5.878, 2.413, 5.459], [8.872, 4.569, 1.522], [10.642, 4.579, 10.272], [3.386, 2.387, 6.057], [0.782, 5.473, 7.941], [3.09, 5.51, 7.056], [3.032, 8.127, 4.517], [3.279, 10.25, 6.034], [6.287, 10.298, 5.703], [10.528, 6.666, 1.233]], "Sc": [[4.735, 3.948, 6.276], [4.79, 0.737, 6.274]], "Si": [[3.906, 0.422, 9.586], [10.207, 7.773, 0.086], [2.037, 2.676, 5.218], [6.373, 6.294, 8.886], [8.255, 4.726, 2.998], [1.694, 3.097, 2.313], [10.23, 5.427, 8.962], [1.503, 5.308, 6.539], [4.398, 8.062, 3.668], [3.286, 5.929, 8.688], [6.873, 0.76, 8.916], [10.018, 6.387, 4.874], [5.726, 6.172, 3.79], [7.405, 2.748, 5.022], [2.325, 9.504, 5.003], [7.364, 8.77, 10.483], [2.376, 8.553, 9.997], [0.778, 0.681, 3.6], [10.372, 5.048, 1.135], [8.19, 5.207, 6.92], [7.774, 0.089, 6.04], [3.443, 3.247, 10.361], [6.119, 3.547, 9.508], [4.669, 9.281, 1.126], [10.071, 9.267, 4.834]]}}, "structure_relaxed_by_dft": {"cubic_cell_side_angstrom": 10.667, "positions_angstrom": {"O": [[9.076, 6.331, 6.228], [2.494, 3.182, 3.708], [6.159, 8.641, 0.846], [0.86, 8.735, 10.525], [3.472, 8.368, 0.5], [7.667, 3.344, 3.532], [0.894, 6.281, 5.427], [8.933, 9.665, 5.945], [3.181, 1.853, 9.504], [8.862, 8.582, 0.421], [4.535, 9.358, 2.691], [2.947, 4.585, 9.574], [4.979, 3.337, 0.063], [0.864, 9.252, 5.594], [5.319, 5.005, 4.792], [7.723, 0.728, 7.579], [6.789, 5.887, 7.372], [4.493, 6.618, 2.77], [5.21, 0.519, 8.486], [7.31, 10.227, 9.849], [9.926, 6.941, 9.379], [7.114, 5.883, 3.041], [7.929, 3.918, 6.034], [0.776, 4.413, 2.148], [8.964, 4.704, 8.267], [2.881, 9.889, 9.16], [10.114, 10.426, 3.683], [4.56, 0.056, 0.34], [7.035, 2.191, 9.639], [5.696, 7.661, 4.525], [8.301, 1.405, 5.157], [9.805, 7.852, 4.219], [7.105, 7.596, 9.351], [0.971, 1.504, 4.998], [6.782, 4.973, 9.852], [2.649, 3.029, 1.067], [4.781, 6.43, 8.898], [5.369, 3.56, 8.134], [2.381, 7.206, 9.073], [1.28, 3.827, 5.986], [9.53, 5.242, 3.938], [2.046, 10.368, 3.538], [0.747, 1.749, 2.37], [5.92, 2.401, 5.476], [8.871, 4.612, 1.546], [10.631, 4.581, 10.306], [3.416, 2.418, 6.042], [0.76, 5.402, 7.948], [3.076, 5.508, 7.068], [3.006, 8.123, 4.449], [3.315, 10.271, 5.912], [6.318, 10.329, 5.697], [10.538, 6.689, 1.234]], "Sc": [[4.803, 3.936, 6.291], [4.81, 0.745, 6.238]], "Si": [[3.908, 0.416, 9.559], [10.223, 7.779, 0.072], [2.067, 2.67, 5.2], [6.378, 6.235, 8.907], [8.263, 4.759, 3.031], [1.671, 3.097, 2.316], [10.218, 5.401, 8.983], [1.499, 5.296, 6.548], [4.378, 8.035, 3.62], [3.278, 5.91, 8.698], [6.856, 0.762, 8.912], [10.015, 6.422, 4.915], [5.72, 6.167, 3.8], [7.433, 2.752, 5.02], [2.327, 9.516, 4.925], [7.378, 8.742, 10.46], [2.383, 8.552, 9.979], [0.763, 0.691, 3.59], [10.373, 5.072, 1.162], [8.188, 5.198, 6.939], [7.796, 0.139, 6.052], [3.417, 3.236, 10.359], [6.095, 3.52, 9.567], [4.69, 9.272, 1.094], [10.074, 9.308, 4.871]]}}, "run_times": ["a learned potential's quench at 7 K/ps in LAMMPS, 4 melts to a run, 4 runs (401 atoms): 4,031 to 5,306 s each on 4 vCPUs (AMD EPYC).", "a learned potential's quench of 6 small cells in LAMMPS (80 atoms): 195 s on 4 vCPUs (Intel Xeon).", "r²SCAN relaxation, 6 runs (80 atoms): 28 to 88 s each on 16 vCPUs (AMD EPYC, Intel Xeon).", "r²SCAN single point, 6 runs (80 atoms): 7 to 12 s each on 16 vCPUs (AMD EPYC).", "HSE06 single point, 6 runs (80 atoms): 12 to 21 s each on 16 vCPUs (AMD EPYC)."]}